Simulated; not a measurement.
{"formula": "AuIn5Te8", "space_group": "C2", "property": "surface energy and band edges", "of": {"face": "(1 1 0)", "terminations": ["In (out of 3 In), with Te at 2.29 Å beneath it as cut", "2 In (out of 3 In), with 3 Te at 0.92 Å beneath it as cut"]}, "method": {"name": "r²SCAN+rVV10 on a slab", "program": "dft"}, "notes": ["The cut shares one plane's atoms unevenly between the two sides, and a face that ends in a whole plane can have very different values.", "The cut breaks 7.4 In–Te (2.77 to 2.86 Å) bonds per nm², for the two new faces together.", "The slab's two sides differ, so its energy and stress are their means, and any pair of numbers is in the order of the terminations.", "The slab is bare and stoichiometric. A learned potential (PET-OMat) chose its cut.", "The values leave out spin–orbit coupling.", "The remaining notes are on the crystal's structure and ground state.", "The ground state's two gaps alone don't show whether spin–orbit coupling has inverted the bands.", "Without spin–orbit coupling, a narrow gap in r²SCAN+rVV10 of a compound of Sb, Te, Hg or Tl can be too wide as well as too narrow.", "With spin–orbit coupling a gap in r²SCAN+rVV10 is usually too narrow, unless the bands are inverted, so it needn't be nearer the real one than the gap without."], "caution": "Some of these results are doubtful; see the notes after them.", "structure": {"cell": {"a": 8.832, "b": 12.441, "c": 8.834, "beta": 90.15}, "sites": [["Au", "2a", 0, 0, 0], ["In", "2a", 0, 0.485, 0], ["In", "2b", 0, 0.0086, 0.5], ["In", "2b", 0, 0.4952, 0.5], ["In", "4c", 0.2367, 0.2466, 0.2431], ["Te", "4c", 0.0194, 0.6331, 0.2474], ["Te", "4c", 0.034, 0.1334, 0.7575], ["Te", "4c", 0.2396, 0.8619, 0.0261], ["Te", "4c", 0.2453, 0.8603, 0.4751]], "relaxed_in": "r²SCAN+rVV10", "starting_structure": "a guess, made by putting other elements into another crystal's structure, and relaxing or resizing it with learned potentials", "slab": {"atoms": 42, "thickness_A": 21.6, "surface_cell": {"a": 7.63, "b": 8.83, "gamma": 90.1}}}, "values": {"mean_surface_energy_J_per_m2": null, "ionisation_energy_eV": null, "electron_affinity_eV": null}, "ground_state": {"method": "r²SCAN+rVV10", "program": "dft", "energy_above_hull_meV_per_atom": 0, "magnetic_order": "none"}, "notes_on_the_results": {"notes": ["As cut, the slab seems to have an electric field inside, from a polar cut or from charge that passes between its sides, and it wasn't relaxed. Another termination of this face needn't have one. Such a field tilts a slab's levels, and makes its energy depend on its thickness. So its figures are unreliable, and none is given as a value."], "on_the_method": {"known_error": "None applies, since it gives no value."}}, "run_times": {"this_property": ["The learned potential PET-OMat, first guess at the structure, which DFT may not use (14 atoms): 8 s on 4 vCPUs (Intel Xeon).", "The learned potential PET-OMat, screening and relaxations of candidate slabs, 4 runs (at most 128 atoms): from 1.7 min (1 face) to 8.8 min (16 faces) on 16 vCPUs, summing to 15 min.", "r²SCAN+rVV10 relaxation in a fixed cell, 9 runs (cell with vacuum): from 45 s (28 atoms, 9 k-points, 6 steps) to 8.3 min (84 atoms, 15 k-points, 10 steps) on 16 vCPUs, summing to 24 min.", "r²SCAN+rVV10 single point, 33 runs: from 7 s (14 atoms, 4×4×4 k-mesh) to 12 min (84 atoms, 32 k-points, cell with vacuum) on 16 vCPUs, summing to 77 min.", "r²SCAN+rVV10 single point with band energies, 3 runs (cell with vacuum): from 2.6 min (42 atoms, 16 k-points, bands at 20 k-points) to 6.5 min (70 atoms, 12 k-points, bands at 14 k-points) on 16 vCPUs, summing to 12 min.", "r²SCAN+rVV10 single point with band energies, 2 runs (14 atoms, 45 k-points, bands at 1 k-point): 20 to 21 s each on 4 vCPUs (AMD EPYC).", "HSE06 single point with band energies (14 atoms, 45 k-points, bands at 3 k-points): 93 s on 32 vCPUs (Intel Xeon).", "HSE06 single point, 4 runs (cell with vacuum): from 2.0 min (42 atoms, 4 k-points) to 11 min (56 atoms, 6 k-points) on 16 vCPUs, summing to 21 min.", "Together these used 40 vCPU-hours.", "These runs were for 8 cuts of its faces together."]}}